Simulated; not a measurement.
{"series": "Defects on a site of Cd in zinc-blende CdTe, at the charge +1", "what_changes": "the guest", "about": "These values are gathered from the members' own records, and the series may have further members that aren't given here. A pair of members is compared in the methods that have both. The methods disagree on it if two put it in opposite orders, each by more than any stated margin, and it's otherwise too close to tell if one is within that margin. Signs are counted likewise. A percentage is null where the mean size is within the margin. Agreement between methods doesn't show that they're right.", "quantities": [{"quantity": "the relaxation volume with the Fermi level tied to the conduction band's edge, in Å³", "methods_and_checks": ["Plane-wave PAW DFT, from supercells' stresses, with each method on its own lattice. Against measurements, and as a share of their mean size, HSE06 missed the volumes of 12 dopants in Si, Ge, GaAs and diamond by 20% on average, the pressure shifts of 16 levels in Si, Ge, GaAs and InP by 19%, and the traceless dipoles of 6 defects in Si and diamond by 26%, with every clear sign right. Most of those levels' shifts are largely the band's own. No other host was checked, and so no oxide or nitride."], "members": [{"member": "Au on a site of Cd", "HSE06": 6.4, "DD-r²SCAN": 6.1, "r²SCAN": 4.2}, {"member": "Bi on a site of Cd", "HSE06": 37.2, "DD-r²SCAN": 36.9, "r²SCAN": 36.5}, {"member": "Cr on a site of Cd", "HSE06": 7.1, "DD-r²SCAN": 6.9, "r²SCAN": 4.7}, {"member": "Ge on a site of Cd", "HSE06": 17.2, "DD-r²SCAN": 16.7, "r²SCAN": 16.4}, {"member": "Hf on a site of Cd", "HSE06": 22.1, "DD-r²SCAN": 21.6, "r²SCAN": 20.6}, {"member": "In on a site of Cd", "HSE06": 20.3, "DD-r²SCAN": 19.8, "r²SCAN": 19.7}, {"member": "Ir on a site of Cd", "HSE06": -0.3, "DD-r²SCAN": -0.4, "r²SCAN": -1.8}, {"member": "Mo on a site of Cd", "HSE06": 11.3, "DD-r²SCAN": 11.5, "r²SCAN": 10.2}, {"member": "Nb on a site of Cd", "HSE06": 16.4, "DD-r²SCAN": 16.6, "r²SCAN": 15.3}, {"member": "Os on a site of Cd", "HSE06": -0.1, "DD-r²SCAN": -0.1, "r²SCAN": -1.2}, {"member": "Pb on a site of Cd", "HSE06": 35.0, "DD-r²SCAN": 34.5, "r²SCAN": 34.4}, {"member": "Pd on a site of Cd", "HSE06": 3.0, "DD-r²SCAN": 3.0, "r²SCAN": 0.6}, {"member": "Pt on a site of Cd", "HSE06": 2.7, "DD-r²SCAN": 2.6, "r²SCAN": 0.8}, {"member": "Re on a site of Cd", "HSE06": 2.8, "DD-r²SCAN": 2.7, "r²SCAN": 1.8}, {"member": "Rh on a site of Cd", "HSE06": -0.4, "DD-r²SCAN": -0.2, "r²SCAN": -2.1}, {"member": "Ru on a site of Cd", "HSE06": -0.9, "DD-r²SCAN": -0.6, "r²SCAN": -2.1}, {"member": "Sb on a site of Cd", "HSE06": 33.9, "DD-r²SCAN": 33.7, "r²SCAN": 33.4}, {"member": "Sc on a site of Cd", "HSE06": 20.8, "DD-r²SCAN": 20.7, "r²SCAN": 19.7}, {"member": "Sn on a site of Cd", "HSE06": 30.4, "DD-r²SCAN": 29.9, "r²SCAN": 29.7}, {"member": "Ta on a site of Cd", "HSE06": 15.6, "DD-r²SCAN": 15.4, "r²SCAN": 14.3}, {"member": "Tc on a site of Cd", "HSE06": 10.8, "DD-r²SCAN": 11.0, "r²SCAN": 9.1}, {"member": "Te on a site of Cd", "HSE06": 35.2, "DD-r²SCAN": 34.3, "r²SCAN": 34.2}, {"member": "Ti on a site of Cd", "HSE06": 13.5, "DD-r²SCAN": 13.4, "r²SCAN": 12.0}, {"member": "W on a site of Cd", "HSE06": 10.8, "DD-r²SCAN": 10.7, "r²SCAN": 9.7}, {"member": "Y on a site of Cd", "HSE06": 33.1, "DD-r²SCAN": 33.0, "r²SCAN": 32.2}, {"member": "Zr on a site of Cd", "HSE06": 23.8, "DD-r²SCAN": 23.8, "r²SCAN": 22.9}, {"member": "vanadium on a site of Cd", "HSE06": 8.4, "DD-r²SCAN": 8.4, "r²SCAN": 6.7}], "agreement": {"margin": 0.7, "all methods": {"on_each_member's_sign": {"agree": 22, "disagree": 0, "too_close_to_tell": 5}, "on_each_pair's_order": {"agree": 333, "disagree": 0, "too_close_to_tell": 18}}, "DD-r²SCAN against HSE06": {"on_each_member's_sign": {"agree": 23, "disagree": 0, "too_close_to_tell": 4}, "on_each_pair's_order": {"agree": 333, "disagree": 0, "too_close_to_tell": 18}, "mean_difference": -0.156, "mean_absolute_difference_as_percent_of_the_mean_size": 1.5, "mean_absolute_difference_in_changes_between_members_as_percent_of_their_mean_size": 2.2}, "r²SCAN against HSE06": {"on_each_member's_sign": {"agree": 23, "disagree": 0, "too_close_to_tell": 4}, "on_each_pair's_order": {"agree": 337, "disagree": 0, "too_close_to_tell": 14}, "mean_difference": -1.27, "mean_absolute_difference_as_percent_of_the_mean_size": 8.2, "mean_absolute_difference_in_changes_between_members_as_percent_of_their_mean_size": 4.2}}}]}